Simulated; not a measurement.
{"series": "Local modes of C_i in SiGe, ordered as zinc blende (the real alloy is random), by charge", "what_changes": "the charge", "about": "These values are gathered from the members' own records, and the series may have further members that aren't given here. A pair of members is compared in the methods that have both. The methods disagree on it if two put it in opposite orders, each by more than any stated margin, and it's otherwise too close to tell if one is within that margin. Signs are counted likewise. A percentage is null where the mean size is within the margin. Agreement between methods doesn't show that they're right.", "quantities": [{"quantity": "the harmonic wavenumber of the highest local vibrational mode of the defect's light atoms and their neighbours, in cm⁻¹", "methods_and_checks": ["Plane-wave PAW DFT in VASP, by finite displacements, in cells of 64 to 224 sites. Each method relaxes the defect itself, on one fixed lattice. A mode counts as local only outside the host's phonon bands, so a defect with none may still vibrate faster than one whose mode lies in a gap between them. Another method's value is for the mode that is highest in r²SCAN, though it may not be that method's own highest. It's r²SCAN's value times their ratio, which may be from a smaller cell or fewer k-points. A small v is a vacancy. For modes of heavier atoms, r²SCAN passed a check against 45 measured lines in semiconductors, with none in an oxide. It found no mode for one. Its harmonic values of the rest were 2.0% off on average and 9% at worst, and its changes between defects in one host were 8% off, with the right sign in 269 of the 270 that were over 3%. HSE06 was about 2% off, and PBEsol and RPBE 3 to 4% too low."], "members": [{"member": "-1", "note": "In r²SCAN it lies 147% above the host's phonon bands. The light atom with the largest share is C (83%), which is nearest to Si at 1.77 Å and Si at 1.78 Å.", "r²SCAN": 1029.0, "HSE06": 1034.0, "PBEsol": 1010.0, "RPBE": 1019.0}, {"member": "0", "note": "In r²SCAN it lies 136% above the host's phonon bands. The light atom with the largest share is C (83%), which is nearest to Si at 1.79 Å and Si at 1.79 Å.", "r²SCAN": 980.0, "HSE06": 981.0, "PBEsol": 967.0, "RPBE": 968.0}, {"member": "+1", "note": "In r²SCAN it lies 112% above the host's phonon bands. The light atom with the largest share is C (82%), which is nearest to Si at 1.84 Å and Si at 1.84 Å.", "r²SCAN": 882.0, "HSE06": 878.0, "PBEsol": 898.0, "RPBE": 892.0}], "agreement": {"margin": 10.0, "all methods": {"on_each_member's_sign": {"agree": 3, "disagree": 0}, "on_each_pair's_order": {"agree": 3, "disagree": 0}}, "HSE06 against r²SCAN": {"on_each_member's_sign": {"agree": 3, "disagree": 0}, "on_each_pair's_order": {"agree": 3, "disagree": 0}, "mean_difference": 0.667, "mean_absolute_difference_as_percent_of_the_mean_size": 0.3, "mean_absolute_difference_in_changes_between_members_as_percent_of_their_mean_size": 6.1}, "PBEsol against r²SCAN": {"on_each_member's_sign": {"agree": 3, "disagree": 0}, "on_each_pair's_order": {"agree": 3, "disagree": 0}, "mean_difference": -5.33, "mean_absolute_difference_as_percent_of_the_mean_size": 1.7, "mean_absolute_difference_in_changes_between_members_as_percent_of_their_mean_size": 23.8}, "RPBE against r²SCAN": {"on_each_member's_sign": {"agree": 3, "disagree": 0}, "on_each_pair's_order": {"agree": 3, "disagree": 0}, "mean_difference": -4.0, "mean_absolute_difference_as_percent_of_the_mean_size": 1.1, "mean_absolute_difference_in_changes_between_members_as_percent_of_their_mean_size": 15.0}}}]}